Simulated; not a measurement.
{"property": "how strain changes a point defect's energies", "host": "zinc-blende GaAs", "formula": "GaAs", "defect": "Be on a site of Ga paired with Si on a site of Ga", "symbol": "Be_Ga–Si_Ga", "method": "Plane-wave PAW DFT, in a supercell of 256 sites with one k-point away from Γ, Gaussian smearing of 0.01 eV and no symmetry, at 0 K and without vibrations, dispersion or spin–orbit coupling. Each charge starts from its own lowest site, structure and spin, which a search of many sites, rebonded shapes and random moves had found in r²SCAN and HSE06, without strain and with an older build. HSE06 relaxed the atoms to 0.005 eV/Å without strain, and to 0.01 at each strain of the series. DD-r²SCAN and r²SCAN each moved the atoms again, without strain. Each method has its own lattice and elastic constants, and its cutoff's middle is 390 eV in HSE06, 450 eV in DD-r²SCAN and 450 eV in r²SCAN. DD-r²SCAN is a dielectric-dependent global hybrid on r²SCAN, whose 8.6% of exact exchange is the inverse of r²SCAN's optical permittivity. G₀W₀ gives only the slope of the host's gap, on r²SCAN's orbitals and lattice and among 6×6×6 k-points, and warned that its gap or screening isn't converged. Each relaxed cell was searched for lower electronic states. A strained one starts from the unstrained structure and magnetic order, so another form may come lower under strain. Dipoles come from the stress less the perfect supercell's, averaged over the defect's own symmetry.", "known_error": "Against measurements, and as a share of their mean size, HSE06 missed the volumes of 12 dopants in Si, Ge, GaAs and diamond by 20% on average, the pressure shifts of 16 levels in Si, Ge, GaAs and InP by 19%, and the traceless dipoles of 6 defects in Si and diamond by 26%, with every clear sign right. Most of those levels' shifts are largely the band's own. No other host was checked, and so no oxide or nitride.", "definitions": "Strain and stress are positive in tension. The conventional cell's a lies along x and its b in the plane of x and y, and tensors are listed as xx, yy, zz, yz, xz and xy. The elastic dipole is minus the formation energy's slope in the strain, with the atoms' chemical potentials fixed. The relaxation volume is that energy's slope in the pressure, where 1 Å³ is 6.24 meV/GPa. It's the crystal's change of volume at a fixed number of sites. An atom's listed neighbours are only its nearest, and may leave out bonds that are over about a tenth longer. Under biaxial strain the crystal is a film on the named plane with a free face, and under uniaxial stress a bar along the named direction with free sides, both by linear elasticity. Slopes are for the printed orientation under each equivalent plane or direction. The series takes at each sign the one that lowers the energy most, as if the defect could turn.", "notes": [], "host_crystal": {"space_group": "F-43m", "a_b_c_Å": {"HSE06": [5.684, 5.684, 5.684], "DD-r²SCAN": [5.658, 5.658, 5.658], "r²SCAN": [5.668, 5.668, 5.668]}, "volume_per_atom_Å3": {"HSE06": 22.95, "DD-r²SCAN": 22.64, "r²SCAN": 22.76}, "bulk_modulus_GPa": {"HSE06": 72, "DD-r²SCAN": 75, "r²SCAN": 72}, "elastic_constants_in_HSE06_GPa": {"C11": 117, "C12": 50, "C44": 60}, "band_gap_eV": {"HSE06": 1.28, "DD-r²SCAN": 1.4, "r²SCAN": 0.96}, "gap_under_pressure_meV_per_GPa": {"HSE06": 117.0, "DD-r²SCAN": 113.9, "r²SCAN": 110.7, "G₀W₀": 123.9}}, "states": [{"charge": 0, "net_spin_μB": 0, "structure_in_HSE06": {"point_group_within_0.04_Å": "m", "in_words": "One Si has 4 As at 2.39 to 2.40 Å, and lies on a site of Ga, which in the perfect crystal has 4 neighbours at a mean 2.46 Å. One Be has 4 As at 2.28 to 2.34 Å, and lies on a site of Ga, which in the perfect crystal has 4 neighbours at a mean 2.46 Å.", "nearest_atoms_Å": ["Si -1.40 -1.40 -0.02", "Be 1.40 1.40 0.02", "As 2.74 0.09 1.32", "As 0.09 2.74 1.32", "As 2.71 2.71 -1.33", "As 0.03 0.03 -1.30", "As -0.04 -2.80 1.38", "As -2.80 -0.04 1.38", "As -2.80 -2.80 -1.39"]}, "Bader_charges_and_volumes_in_HSE06": "Si +1.17 e and 14.9 Å³; Be +1.54 e and 3.0 Å³; the perfect host's As -0.82 e and 29.4 Å³; the perfect host's Ga +0.82 e and 16.5 Å³", "elastic_dipole_eV": {"HSE06": [-7.6, -7.6, -7.5, 0.0, 0.0, 0.0], "DD-r²SCAN": [-7.2, -7.2, -7.2, 0.0, 0.0, 0.0], "r²SCAN": [-7.1, -7.1, -7.0, 0.0, 0.0, 0.0]}, "relaxation_volume_Å3": {"HSE06": -16.9, "DD-r²SCAN": -15.4, "r²SCAN": -15.6}, "slopes_of_the_formation_energy": {"meV_per_%_of_biaxial_strain": {"(0 0 1)": {"HSE06": 89, "DD-r²SCAN": 83, "r²SCAN": 82}, "(0 1 0), (1 0 0)": {"HSE06": 87, "DD-r²SCAN": 82, "r²SCAN": 80}}, "meV_per_%_of_strain_under_uniaxial_stress": {"[1 1 0], [1 -1 0], [1 0 -1], [0 1 1], [0 1 -1], [1 0 1]": {"HSE06": 43, "DD-r²SCAN": 41, "r²SCAN": 40}}}}], "agreement_of_the_methods": "Each of the defect's volumes and slopes has 3 methods. Of the 4 that aren't close to zero, they agree on every sign, and their range is a median 8% of the largest size.", "series_in_HSE06": {"hydrostatic_pressure": {"volume_change_%": [-1.5, 0.0, 1.5], "pressure_GPa": [1.12, 0.0, -1.04], "band_gap_eV": [1.413, 1.285, 1.158], "charge_0": {"change_in_formation_energy_meV": [-117, 0, 111], "mean_distance_from_Si_to_its_4_nearest_As_Å": [2.389, 2.399, 2.41], "mean_distance_from_Be_to_its_4_nearest_As_Å": [2.283, 2.299, 2.314]}}, "biaxial_strain_on_(0 0 1)_unless_another_is_named": {"strain_%": [-2.0, -1.0, 0.0, 1.0, 2.0], "stress_GPa": [-2.67, -1.29, 0.0, 1.2, 2.32], "volume_change_per_unit_strain": 1.15, "band_gap_eV": [1.392, 1.342, 1.285, 1.114, 0.947], "charge_0": {"plane": ["(0 0 1)", "(0 0 1)", null, "(0 1 0)", "(0 1 0)"], "change_in_formation_energy_meV": [-184, -90, 0, 85, 168], "mean_distance_from_Si_to_its_4_nearest_As_Å": [2.383, 2.391, 2.399, 2.408, 2.416], "mean_distance_from_Be_to_its_4_nearest_As_Å": [2.274, 2.286, 2.299, 2.31, 2.322]}}, "uniaxial_stress_along_[1 1 0]_unless_another_is_named": {"strain_%": [-1.0, 0.0, 1.0], "stress_GPa": [-1.25, 0.0, 1.19], "volume_change_per_unit_strain": 0.56, "band_gap_eV": [1.27, 1.285, 1.2], "charge_0": {"direction": ["[1 -1 0]", null, "[1 0 -1]"], "change_in_formation_energy_meV": [-44, 0, 42], "mean_distance_from_Si_to_its_4_nearest_As_Å": [2.395, 2.399, 2.404], "mean_distance_from_Be_to_its_4_nearest_As_Å": [2.293, 2.299, 2.304]}}}, "run_times": ["HSE06 relaxation and search for lower states of the perfect supercell, in the DFT code (256 atoms): 90 s on one H200.", "HSE06 relaxation and search for lower states, in the DFT code (256 atoms): 98 s on one H100.", "HSE06 relaxations and searches for lower states under strain of the perfect supercell, in the DFT code, 5 runs (256 atoms): 169 to 315 s each on one H200.", "HSE06 relaxations and searches for lower states under strain, in the DFT code (256 atoms): 717 s on one H100.", "DD-r²SCAN relaxation and search for lower states of the perfect supercell, in the DFT code (256 atoms): 122 s on one H200.", "DD-r²SCAN relaxation and search for lower states, in the DFT code (256 atoms): 132 s on one H100.", "r²SCAN relaxation and search for lower states of the perfect supercell, in the DFT code (256 atoms): 281 s on 32 vCPUs (AMD EPYC).", "r²SCAN relaxation and search for lower states, in the DFT code (256 atoms): 683 s on 32 vCPUs (Intel Xeon Platinum 8488C)."]}